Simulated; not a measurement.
{"formula": "Y6Ag16Al7", "space_group": "Fm-3m", "property": "orbital make-up of the electronic states", "method": {"name": "r²SCAN, with Löwdin's projections of the states", "program": "our DFT code", "known_error": "In our tests on 61 crystals, our DFT code and VASP agreed within 0.05 eV on a centre and 1 point on a share nine times in ten, but another choice of orbitals often changes a share by 10 to 60% of itself, and typically moves a centre by 0.1 eV, or by 0.3 for an early metal's d and 0.7 for a metal's p."}, "notes": ["Our DFT code projects the states on free atoms' orbitals, made orthogonal by Löwdin's method, and our own script averages over energy, so counts and shares are approximate.", "A shell's centre is the mean energy of the middle 80% of its filled states, over all its element's atoms, and its marks are the means around their 10% and 90% points. Its count includes its share of the bonds, so a formally empty shell has one too.", "Energies are from the Fermi level, and states are counted down to −12 eV, or −17 for Y 4d and Al 3p. A shell may have gaps between its marks, so its centre is a mean and needn't be a level. Weight in a distant band can pull a mark far out, and the centre too.", "Densities of states are of both spins, and are converged to about 5%, except beside narrow peaks and in dips. Those at the Fermi level are averaged over about 0.1 eV, so beside a steep edge they take in its tail.", "The rest of the states lies in shells that aren't named, such as most elements' outer s, or in no orbital, as between the atoms. Most metals' empty p shells aren't projected on, so their neighbours' counts and shares take in part of that weight.", "The d shell of Y is wide enough to take in part of the neighbours' states, so its weight in the filled states and at the Fermi level can be too high."], "values": {"filled_shells": {"Y 4d": {"electrons_per_atom": 2.1, "centre_eV": -1.97, "lower_mark_eV": -6.0, "upper_mark_eV": -0.2}, "Ag 4d": {"electrons_per_atom": 9.8, "centre_eV": -5.34, "lower_mark_eV": -6.3, "upper_mark_eV": -4.3}, "Al 3p": {"electrons_per_atom": 2.8, "centre_eV": -2.79, "lower_mark_eV": -6.3, "upper_mark_eV": -0.4}}, "states_at_the_fermi_level_per_eV_per_atom": 0.44, "mean_states_per_eV_per_atom_in_ranges_from_the_fermi_level": {"−1.5 to 0 eV": 0.47, "−0.3 to 0 eV": 0.54, "0 to 0.3 eV": 0.41, "0 to 1.5 eV": 0.39}, "shares_at_the_fermi_level_percent": {"Y 4d": 45, "Al 3p": 30, "Ag 4d": 8, "the rest": 17}, "states_at_the_fermi_level_per_eV_per_atom_of_its_element": {"Y 4d": 0.95, "Ag 4d": 0.066, "Al 3p": 0.55}}, "structure": {"cell": {"a": 13.078}, "sites": [["Y", "24e", 0.2892, 0, 0], ["Ag", "32f", 0.1182, 0.1182, 0.1182], ["Ag", "32f", 0.3323, 0.3323, 0.3323], ["Al", "4a", 0, 0, 0], ["Al", "24d", 0, 0.25, 0.25]], "relaxed_in": "r²SCAN", "starting_structure": "a guess, made by putting other elements into another crystal's structure, and relaxing or resizing it with learned potentials"}, "ground_state": {"method": "r²SCAN", "program": "our DFT code", "energy_above_hull_meV_per_atom": 3, "magnetic_order": "none"}, "notes_on_the_results": {"notes": ["Within 1.5 eV of the Fermi level the density of states, per eV and atom and averaged over about 0.1 eV, is highest (0.60) at the upper end of that range. Within 1.5 eV of the Fermi level it is lowest (0.22) at +0.50 eV."]}, "run_times": {"this_property": ["Our DFT code, r²SCAN single point with density of states (29 atoms, 5×5×5 k-mesh, 9×9×9 k-mesh for the density of states): 70 s on 16 vCPUs (Intel Xeon)."]}}